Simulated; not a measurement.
{"formula": "ScMo2O7F", "space_group": "P2/c", "property": "infrared spectrum", "method": {"name": "r²SCAN, from the harmonic vibrations at Γ and the Born charges", "program": "dft", "known_error": "In our tests of r²SCAN on 200 measured infrared and Raman lines of 41 crystals, half of the frequencies were within 1.6% and nine in ten within 7%, soft ones worst, but no intensity was compared with a measurement."}, "notes": ["By symmetry, the optical modes are 15Ag + 18Bg, seen in Raman spectra alone; and 14Au + 16Bu, seen in infrared spectra alone.", "Only a few kinds of bond are examined in naming a mode's motion, so it may also stretch others.", "The lines are at their harmonic, transverse frequencies. Stability away from Γ wasn't calculated. Intensities are areas, averaged over directions and for a mole of the formula as it's written. A relative one has the largest as 100, and is null where symmetry forbids the line. Brackets give the direction of the field that is absorbed. Only the main shares of the kinetic energy are given.", "The remaining notes are on the crystal's structure and ground state.", "The gap in r²SCAN is typically 20 to 30% too narrow, by our tests."], "structure": {"cell": {"a": 4.054, "b": 6.325, "c": 11.219, "beta": 90.32}, "sites": [["Sc", "2e", 0, 0.2154, 0.25], ["Mo", "4g", 0.0908, 0.3185, 0.5927], ["O", "2e", 0, 0.5608, 0.25], ["O", "4g", 0.0018, 0.3458, 0.069], ["O", "4g", 0.0153, 0.0574, 0.6325], ["O", "4g", 0.4875, 0.3334, 0.9046], ["F", "2f", 0.5, 0.2138, 0.25]], "relaxed_in": "r²SCAN", "starting_structure": "a guess, made by putting other elements into another crystal's structure, and relaxing or resizing it with learned potentials"}, "values": {"infrared_active_lines": 30, "strongest_line_cm-1": 550, "its_intensity_km_per_mol": 3140, "total_intensity_km_per_mol": 13400, "highest_polar_longitudinal_frequency_cm-1": 999, "lines": [{"frequency_cm-1": 86, "symmetry": "Au (∥ b)", "relative_intensity": 0, "raman_active": false, "kinetic_energy": "Mo 67%, O 33%", "motion": "turns Mo₂O₇ groups"}, {"frequency_cm-1": 87, "symmetry": "Bg", "relative_intensity": null, "raman_active": true, "kinetic_energy": "Mo 54%, O 30%", "motion": "shifts Mo₂O₇ groups"}, {"frequency_cm-1": 103, "symmetry": "Ag", "relative_intensity": null, "raman_active": true, "kinetic_energy": "Mo 55%, O 29%"}, {"frequency_cm-1": 124, "symmetry": "Bg", "relative_intensity": null, "raman_active": true, "kinetic_energy": "Sc 55%, Mo 18%, F 16%"}, {"frequency_cm-1": 126, "symmetry": "Bu (⊥ b)", "relative_intensity": 0, "raman_active": false, "kinetic_energy": "Mo 55%, O 44%", "motion": "turns Mo₂O₇ groups"}, {"frequency_cm-1": 134, "symmetry": "Ag", "relative_intensity": null, "raman_active": true, "kinetic_energy": "Mo 43%, O 28%, F 22%"}, {"frequency_cm-1": 143, "symmetry": "Bu (⊥ b)", "relative_intensity": 0, "raman_active": false, "kinetic_energy": "Sc 63%, F 17%, Mo 16%"}, {"frequency_cm-1": 150, "symmetry": "Bg", "relative_intensity": null, "raman_active": true, "kinetic_energy": "F 80%"}, {"frequency_cm-1": 154, "symmetry": "Bg", "relative_intensity": null, "raman_active": true, "kinetic_energy": "Mo 58%, O 35%"}, {"frequency_cm-1": 158, "symmetry": "Bu (⊥ b)", "relative_intensity": 2, "raman_active": false, "kinetic_energy": "F 92%"}, {"frequency_cm-1": 158, "symmetry": "Au (∥ b)", "relative_intensity": 1, "raman_active": false, "kinetic_energy": "F 89%"}, {"frequency_cm-1": 164, "symmetry": "Ag", "relative_intensity": null, "raman_active": true, "kinetic_energy": "F 70%, Mo 19%"}, {"frequency_cm-1": 189, "symmetry": "Bg", "relative_intensity": null, "raman_active": true, "kinetic_energy": "Mo 35%, Sc 30%, O 23%"}, {"frequency_cm-1": 194, "symmetry": "Au (∥ b)", "relative_intensity": 2, "raman_active": false, "kinetic_energy": "O 47%, Mo 44%", "motion": "bends Mo₂O₇ groups"}, {"frequency_cm-1": 206, "symmetry": "Bu (⊥ b)", "relative_intensity": 9, "raman_active": false, "kinetic_energy": "O 57%, Sc 37%"}, {"frequency_cm-1": 222, "symmetry": "Ag", "relative_intensity": null, "raman_active": true, "kinetic_energy": "O 59%, Mo 39%", "motion": "bends Mo₂O₇ groups"}, {"frequency_cm-1": 228, "symmetry": "Bg", "relative_intensity": null, "raman_active": true, "kinetic_energy": "O 53%, Sc 23%, Mo 19%"}, {"frequency_cm-1": 240, "symmetry": "Bu (⊥ b)", "relative_intensity": 66, "raman_active": false, "kinetic_energy": "O 76%", "motion": "bends Mo₂O₇ groups"}, {"frequency_cm-1": 241, "symmetry": "Au (∥ b)", "relative_intensity": 10, "raman_active": false, "kinetic_energy": "O 65%, Sc 23%", "motion": "bends Mo₂O₇ groups"}, {"frequency_cm-1": 243, "symmetry": "Ag", "relative_intensity": null, "raman_active": true, "kinetic_energy": "O 58%, Sc 34%", "motion": "bends Mo₂O₇ groups"}, {"frequency_cm-1": 248, "symmetry": "Bg", "relative_intensity": null, "raman_active": true, "kinetic_energy": "O 88%", "motion": "bends Mo₂O₇ groups"}, {"frequency_cm-1": 253, "symmetry": "Bg", "relative_intensity": null, "raman_active": true, "kinetic_energy": "O 87%", "motion": "turns Mo₂O₇ groups"}, {"frequency_cm-1": 268, "symmetry": "Bu (⊥ b)", "relative_intensity": 5, "raman_active": false, "kinetic_energy": "O 93%", "motion": "turns Mo₂O₇ groups"}, {"frequency_cm-1": 275, "symmetry": "Au (∥ b)", "relative_intensity": 18, "raman_active": false, "kinetic_energy": "O 52%, Sc 43%"}, {"frequency_cm-1": 278, "symmetry": "Ag", "relative_intensity": null, "raman_active": true, "kinetic_energy": "O 90%", "motion": "bends Mo₂O₇ groups"}, {"frequency_cm-1": 286, "symmetry": "Bu (⊥ b)", "relative_intensity": 0, "raman_active": false, "kinetic_energy": "O 99%", "motion": "bends Mo₂O₇ groups"}, {"frequency_cm-1": 288, "symmetry": "Ag", "relative_intensity": null, "raman_active": true, "kinetic_energy": "O 52%, Sc 36%", "motion": "bends Mo₂O₇ groups"}, {"frequency_cm-1": 289, "symmetry": "Bu (⊥ b)", "relative_intensity": 0, "raman_active": false, "kinetic_energy": "O 52%, Sc 37%"}, {"frequency_cm-1": 308, "symmetry": "Bg", "relative_intensity": null, "raman_active": true, "kinetic_energy": "O 87%", "motion": "bends Mo₂O₇ groups"}, {"frequency_cm-1": 308, "symmetry": "Au (∥ b)", "relative_intensity": 3, "raman_active": false, "kinetic_energy": "O 87%", "motion": "bends Mo₂O₇ groups"}, {"frequency_cm-1": 324, "symmetry": "Bg", "relative_intensity": null, "raman_active": true, "kinetic_energy": "O 90%", "motion": "bends Mo₂O₇ groups"}, {"frequency_cm-1": 324, "symmetry": "Ag", "relative_intensity": null, "raman_active": true, "kinetic_energy": "O 87%", "motion": "bends Mo₂O₇ groups"}, {"frequency_cm-1": 345, "symmetry": "Bu (⊥ b)", "relative_intensity": 1, "raman_active": false, "kinetic_energy": "O 91%", "motion": "bends Mo₂O₇ groups"}, {"frequency_cm-1": 346, "symmetry": "Au (∥ b)", "relative_intensity": 0, "raman_active": false, "kinetic_energy": "O 84%, Mo 16%", "motion": "bends Mo₂O₇ groups"}, {"frequency_cm-1": 349, "symmetry": "Au (∥ b)", "relative_intensity": 4, "raman_active": false, "kinetic_energy": "O 87%", "motion": "bends Mo₂O₇ groups"}, {"frequency_cm-1": 355, "symmetry": "Bg", "relative_intensity": null, "raman_active": true, "kinetic_energy": "O 80%", "motion": "bends Mo₂O₇ groups"}, {"frequency_cm-1": 356, "symmetry": "Au (∥ b)", "relative_intensity": 4, "raman_active": false, "kinetic_energy": "O 84%, Mo 16%", "motion": "bends Mo₂O₇ groups"}, {"frequency_cm-1": 364, "symmetry": "Bu (⊥ b)", "relative_intensity": 15, "raman_active": false, "kinetic_energy": "O 79%, Mo 17%", "motion": "bends Mo₂O₇ groups"}, {"frequency_cm-1": 370, "symmetry": "Ag", "relative_intensity": null, "raman_active": true, "kinetic_energy": "O 74%, Mo 22%", "motion": "bends Mo₂O₇ groups"}, {"frequency_cm-1": 385, "symmetry": "Bu (⊥ b)", "relative_intensity": 9, "raman_active": false, "kinetic_energy": "O 81%, Mo 18%", "motion": "bends Mo₂O₇ groups"}, {"frequency_cm-1": 402, "symmetry": "Ag", "relative_intensity": null, "raman_active": true, "kinetic_energy": "O 68%, Mo 29%", "motion": "bends Mo₂O₇ groups"}, {"frequency_cm-1": 410, "symmetry": "Bg", "relative_intensity": null, "raman_active": true, "kinetic_energy": "O 55%, Mo 26%, Sc 18%", "motion": "bends Mo₂O₇ groups"}, {"frequency_cm-1": 426, "symmetry": "Ag", "relative_intensity": null, "raman_active": true, "kinetic_energy": "O 83%, Mo 16%"}, {"frequency_cm-1": 429, "symmetry": "Au (∥ b)", "relative_intensity": 6, "raman_active": false, "kinetic_energy": "O 76%, Mo 21%", "motion": "bends Mo₂O₇ groups"}, {"frequency_cm-1": 441, "symmetry": "Bg", "relative_intensity": null, "raman_active": true, "kinetic_energy": "F 77%, Sc 20%", "motion": "stretches Sc–F"}, {"frequency_cm-1": 441, "symmetry": "Bu (⊥ b)", "relative_intensity": 14, "raman_active": false, "kinetic_energy": "F 76%, Sc 20%", "motion": "stretches Sc–F"}, {"frequency_cm-1": 460, "symmetry": "Bg", "relative_intensity": null, "raman_active": true, "kinetic_energy": "O 99%", "motion": "bends Mo₂O₇ groups"}, {"frequency_cm-1": 498, "symmetry": "Ag", "relative_intensity": null, "raman_active": true, "kinetic_energy": "O 95%"}, {"frequency_cm-1": 509, "symmetry": "Au (∥ b)", "relative_intensity": 17, "raman_active": false, "kinetic_energy": "O 84%, Mo 15%", "motion": "stretches Mo–O symmetrically"}, {"frequency_cm-1": 550, "symmetry": "Bu (⊥ b)", "relative_intensity": 100, "raman_active": false, "kinetic_energy": "O 82%, Mo 17%", "motion": "stretches Mo–O antisymmetrically"}, {"frequency_cm-1": 700, "symmetry": "Bg", "relative_intensity": null, "raman_active": true, "kinetic_energy": "O 91%", "motion": "stretches Mo–O antisymmetrically"}, {"frequency_cm-1": 733, "symmetry": "Ag", "relative_intensity": null, "raman_active": true, "kinetic_energy": "O 89%", "motion": "stretches Mo–O antisymmetrically"}, {"frequency_cm-1": 734, "symmetry": "Bg", "relative_intensity": null, "raman_active": true, "kinetic_energy": "O 89%", "motion": "stretches Mo–O antisymmetrically"}, {"frequency_cm-1": 769, "symmetry": "Bu (⊥ b)", "relative_intensity": 11, "raman_active": false, "kinetic_energy": "O 90%", "motion": "stretches Mo–O antisymmetrically"}, {"frequency_cm-1": 833, "symmetry": "Au (∥ b)", "relative_intensity": 2, "raman_active": false, "kinetic_energy": "O 86%", "motion": "stretches Mo–O antisymmetrically"}, {"frequency_cm-1": 851, "symmetry": "Bu (⊥ b)", "relative_intensity": 69, "raman_active": false, "kinetic_energy": "O 87%", "motion": "stretches Mo–O antisymmetrically"}, {"frequency_cm-1": 865, "symmetry": "Bg", "relative_intensity": null, "raman_active": true, "kinetic_energy": "O 86%", "motion": "stretches Mo–O antisymmetrically"}, {"frequency_cm-1": 870, "symmetry": "Au (∥ b)", "relative_intensity": 10, "raman_active": false, "kinetic_energy": "O 87%", "motion": "stretches Mo–O"}, {"frequency_cm-1": 870, "symmetry": "Ag", "relative_intensity": null, "raman_active": true, "kinetic_energy": "O 86%", "motion": "stretches Mo–O antisymmetrically"}, {"frequency_cm-1": 914, "symmetry": "Bu (⊥ b)", "relative_intensity": 13, "raman_active": false, "kinetic_energy": "O 96%", "motion": "stretches Mo–O"}, {"frequency_cm-1": 927, "symmetry": "Au (∥ b)", "relative_intensity": 34, "raman_active": false, "kinetic_energy": "O 92%", "motion": "stretches Mo–O"}, {"frequency_cm-1": 929, "symmetry": "Bg", "relative_intensity": null, "raman_active": true, "kinetic_energy": "O 92%", "motion": "stretches Mo–O"}, {"frequency_cm-1": 937, "symmetry": "Ag", "relative_intensity": null, "raman_active": true, "kinetic_energy": "O 91%", "motion": "stretches Mo–O"}]}, "ground_state": {"method": "r²SCAN", "program": "dft", "energy_above_hull_meV_per_atom": 0, "magnetic_order": "none"}, "notes_on_the_results": {"notes": ["The Born charges, as means over directions and each element's atoms, are 4.80 for Sc, 5.83 for Mo, −2.13 for O and −1.52 for F. A line's dipole needn't follow from the mean Born charges, since their principal values run from 3.82 to 5.51 for Sc, from 4.38 to 7.37 for Mo, from −5.34 to −0.53 for O and from −2.65 to −0.92 for F."]}, "run_times": {"this_property": ["r²SCAN DFPT Γ-point phonons, permittivity and Born charges with their ground state (22 atoms, 30 k-points, further k-points of its own for the field's response): 48 s on 16 vCPUs (AMD EPYC)."]}}